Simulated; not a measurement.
{"formula": "RbBa3BiO6", "space_group": "R-3c", "property": "effective masses", "method": {"name": "r²SCAN without spin–orbit coupling or phonons, as the bare bands' conductivity masses, averaged over each edge's carriers at 300 K", "program": "The DFT code and BoltzTraP2 26.3.1", "known_error": "We have no test on bands as narrow as its holes', whose masses depend strongly on the functional, and whose real carriers often hop as small polarons, while in our tests the electrons' masses of 12 semiconductors were 8% off HSE06's."}, "notes": ["A carrier's mass is the harmonic mean over directions.", "The distance to the next band is the least at one k-point, among the states within 0.1 eV of the edge.", "Spin–orbit coupling on its heavy atoms can change the masses markedly.", "Coordinates of k are in the reciprocal axes of the conventional cell.", "The remaining notes are on the crystal's structure and ground state.", "The gap in r²SCAN is typically 20 to 30% too narrow, by our tests."], "values": {"electron_mass_mₑ": 0.56, "electron_masses_by_direction_mₑ": {"in the ab plane": 0.54, "along c": 0.61}, "electron_density_of_states_mass_mₑ": 0.54, "effective_density_of_conduction_states_at_300_K_per_cm3": 9.9e+18, "conduction_bottom_at": "Γ", "distance_to_the_next_conduction_band_eV": 0.74, "hole_mass_mₑ": 6.1, "hole_masses_by_direction_mₑ": {"in the ab plane": 5.8, "along c": 7.0}, "hole_density_of_states_mass_mₑ": 9.7, "effective_density_of_valence_states_at_300_K_per_cm3": 7.5e+20, "valence_top_at": "zone-boundary point k = (0, 0.5, 1)", "distance_to_the_next_valence_band_eV": 0.0}, "structure": {"cell": {"a": 10.344, "c": 13.22}, "sites": [["Rb", "6a", 0, 0, 0.25], ["Ba", "18e", 0.3548, 0, 0.25], ["Bi", "6b", 0, 0, 0], ["O", "36f", 0.0241, 0.1833, 0.4093]], "relaxed_in": "r²SCAN", "starting_structure": "a guess, made by putting other elements into another crystal's structure, and relaxing or resizing it with learned potentials"}, "ground_state": {"method": "r²SCAN", "program": "dft", "energy_above_hull_meV_per_atom": 0, "magnetic_order": "none"}, "run_times": {"this_property": ["r²SCAN single point with band energies, 5 runs (22 atoms, 3×3×3 k-mesh): from 10 s (bands at 23 k-points) to 26 s (bands at 142 k-points) on 16 vCPUs, summing to 1.7 min.", "BoltzTraP2, band interpolation and Boltzmann transport (22 atoms, 13 bands, 298 irreducible k-points): 5 s on 4 vCPUs (AMD EPYC).", "Together these used 28 vCPU-minutes."]}}